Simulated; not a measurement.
{"property": "nucleation of a metal on a surface: a small cluster, flat against heaped", "metal": "Pt", "atoms": 4, "substrate": "bare monoclinic HfO₂(-111)", "series": ["Pt clusters on bare monoclinic HfO₂(-111), by the number of atoms", "Clusters of 4 atoms on bare monoclinic HfO₂(-111), by the metal", "Clusters of 4 Pt atoms, by the substrate"], "slab": "The slab was cut from the bulk crystal, with 3 trilayers, of which the lowest is held. Its back is bare and relaxed. Its cell has 108 atoms.", "method": "Plane-wave PAW DFT, with a dipole correction, a 2×2 k-mesh and 0.03 eV of Gaussian smearing, from which the energies are extrapolated to none. r²SCAN+rVV10 (cutoff 570 eV) chose the structures. PBEsol (510 eV) and rev-vdW-DF2 (510 eV) relaxed those again wherever they give a value, with no wider search. All are on r²SCAN+rVV10's lattice. HSE06+D3(BJ) (510 eV) gives single points on r²SCAN+rVV10's structures. In the DFT code each final energy had a search for lower electronic states with collinear spins, which doesn't try every magnetic order. There is no spin–orbit, zero-point or thermal term, and no vibrations were calculated. The free atom is in each method's lowest state, which needn't be the real atom's.", "search": "The learned potentials PET-MAD-S v1.6.0 and PET-OMat-S v1.0.0 (with D3) and a third one relaxed 450 random, grown and altered starts, and any that split or came within 4.3 Å of its periodic image was dropped. r²SCAN+rVV10 at 450 eV on a 1×1 k-mesh shifted off Γ began to relax 23 of their low structures, and went on with 6, of which 3 had the full settings. A potential also chose some of the relaxations' steps, but every structure here ends on DFT's own forces (at most 0.06 eV/Å, or 0.08 in the other relaxed methods).", "definitions": "A cluster is heaped if an atom sits on top of others, or stands over 1.2 Å above one and clearly further from the slab, so an upright one counts. Any other is called flat, and can be tilted, puckered or even three-dimensional. Either may be a saddle. One under which a bond of the slab has parted counts apart, as reacted. Reactions, alloying and defects weren't searched for. But for their difference, the energies are of the lower of flat and heaped, and a positive binding is a gain.", "known_errors": "This method missed our own marks against measurements. In r²SCAN+rVV10, dimers' binding on metals had a median error of 47% (0.09 eV; always guessing the measured median gives 34%), too strong in 6 of 14, with the right sign in 10 of 11 changes over 0.1 eV. Lone atoms' binding, nearly all on metals, had a median error of 26% (0.53 eV; always guessing the measured median gives 15%), too strong in 21 of 26, with the right sign in 48 of 62 changes over 0.1 eV. Whether the flat cluster of six is the lower gave the observed wetting in 50 of 59 pairs, and wrongly said 'wets' in 9 and 'does not wet' in 0, while guessing that metals alone are wetted gets 50. No nitride, silica or passivated face was among these. A search of twice the effort from another seed, on 25 random pairs of this sort, ended over 0.1 eV lower for 8 of 129 structures and as much higher for 1 (by at most 1.2 eV, or 11% of that one's binding against free atoms). It found 6 forms that the first hadn't, and missed 3. With a denser mesh (and a metal one layer thicker) or a wider sheet, the binding per atom of 12 clusters of four against free atoms moved by at most 0.09 eV (2%). Heaped less flat moved by at most 0.11 eV (10% of its mean size), but for one case whose new search missed the lowest heap, by 2.0 eV.", "doubts": ["Some of these results are doubtful; see the notes after them."], "energies_eV": {"heaped less flat, for the whole cluster (positive if flat is lower)": {"r²SCAN+rVV10": -0.63, "rev-vdW-DF2": -0.7, "HSE06+D3(BJ)": -0.71}, "binding per atom, against lone adatoms": {"r²SCAN+rVV10": 1.32, "PBEsol": 1.31, "rev-vdW-DF2": 1.24, "HSE06+D3(BJ)": 1.23}, "binding of the last atom, against a lone adatom": {"r²SCAN+rVV10": 1.89, "PBEsol": 1.93, "rev-vdW-DF2": 1.74}, "energy per atom over the bulk metal": {"r²SCAN+rVV10": 1.69, "PBEsol": 1.71, "rev-vdW-DF2": 1.62}, "binding per atom, against free atoms": {"r²SCAN+rVV10": 4.42, "PBEsol": 4.71, "rev-vdW-DF2": 4.28, "HSE06+D3(BJ)": 4.01}, "binding against two clusters, of 2 and 2 atoms": {"r²SCAN+rVV10": 2.16, "PBEsol": 2.92, "rev-vdW-DF2": 2.7, "HSE06+D3(BJ)": 2.19}}, "agreement_on_the_sign": {"heaped less flat, for the whole cluster (positive if flat is lower)": "all 3 methods agree", "binding per atom, against lone adatoms": "all 4 methods agree"}, "changes_of_form": ["In PBEsol the flat cluster became heaped."], "structures_in_r²SCAN+rVV10": {"surface_cell_ang": [[11.87, 0.0], [-4.94, 11.03]], "flat": {"shape": "planar", "raised_atoms": 0, "distances_between_neighbours_ang": [2.43, 2.5, 2.56, 2.63, 2.8], "each_atom's_nearest_in_the_slab_ang": ["Hf 2.95, O 3.22, O 3.22, O 3.32", "O 2.03", "O 1.98", "O 2.28"], "heights_over_the_clean_slab's_highest_atom_but_H_ang": [1.49, 0.88, 1.33, 0.97], "largest_move_of_a_slab_atom_but_H_ang": 0.57, "bader_charge_e": -0.23, "atoms'_Hirshfeld_moments_muB": [0.6, 0.4, 0.7, 0.1], "moment_of_the_cell_muB": 2.0, "highest_filled_and_lowest_empty_level_on_the_mesh_from_the_vacuum_eV": [-5.54, -4.66], "binding_within_the_cluster_lifted_off_and_frozen_eV": 10.56, "binding_of_that_frozen_cluster_to_the_slab_eV": 6.49, "distance_to_its_periodic_image_ang": 8.4, "atoms_from_its_middle_ang": ["Pt -1.30 -0.05 0.33", "Pt -0.02 -2.11 -0.29", "Pt -0.12 2.07 0.16", "Pt 1.44 0.08 -0.20"], "nearest_slab_atoms_ang": ["O -0.32 3.59 -1.10", "O -0.98 -3.69 -1.11", "O 2.67 -1.16 -1.66", "Hf 0.56 -0.69 -2.55", "O -1.42 -1.28 -2.65", "Hf -2.51 0.53 -2.31", "Hf 3.70 0.79 -1.99", "O -0.57 1.15 -2.68", "Hf 0.78 2.70 -2.70", "O 1.10 -2.67 -3.13", "O -3.69 -1.06 -1.58", "O 2.59 2.72 -1.65", "O 1.89 0.85 -3.30", "Hf -2.60 -2.86 -2.12"]}, "heaped": {"shape": "three-dimensional", "raised_atoms": 1, "distances_between_neighbours_ang": [2.48, 2.52, 2.54, 2.56, 2.8, 2.95], "each_atom's_nearest_in_the_slab_ang": ["O 2.07", "Hf 4.22", "O 2.11, O 2.40", "O 2.12, O 2.23"], "heights_over_the_clean_slab's_highest_atom_but_H_ang": [0.95, 2.72, 0.74, 0.57], "largest_move_of_a_slab_atom_but_H_ang": 0.43, "bader_charge_e": -0.27, "atoms'_Hirshfeld_moments_muB": [0.0, 0.0, 0.0, 0.0], "moment_of_the_cell_muB": 0.0, "highest_filled_and_lowest_empty_level_on_the_mesh_from_the_vacuum_eV": [-5.07, -3.96], "binding_within_the_cluster_lifted_off_and_frozen_eV": 10.75, "binding_of_that_frozen_cluster_to_the_slab_eV": 6.93, "distance_to_its_periodic_image_ang": 9.2, "atoms_from_its_middle_ang": ["Pt 1.70 -0.38 -0.30", "Pt -0.03 0.18 1.47", "Pt -1.00 -1.13 -0.50", "Pt -0.67 1.33 -0.67"], "nearest_slab_atoms_ang": ["O 2.59 -1.02 -2.05", "O -1.58 -1.13 -2.53", "O -0.86 1.34 -2.79", "O -0.64 3.49 -1.22", "O -1.22 -3.42 -1.19", "Hf 0.46 -0.51 -2.66", "Hf -2.83 0.69 -2.41", "Hf 3.49 0.99 -2.05", "Hf 0.58 2.93 -2.77", "Hf -2.89 -2.77 -2.16", "O -3.97 -0.90 -1.73", "O -3.36 2.78 -1.80"]}}, "states_in_HSE06+D3(BJ)": {"flat": {"moment_of_the_cell_muB": 2.0, "highest_filled_and_lowest_empty_level_on_the_mesh_from_the_vacuum_eV": [-5.89, -4.04]}, "heaped": {"moment_of_the_cell_muB": 0.0, "highest_filled_and_lowest_empty_level_on_the_mesh_from_the_vacuum_eV": [-5.41, -3.47]}, "clean slab": {"band_edges_from_the_vacuum_on_a_2x2_mesh_through_Gamma_eV": [-7.52, -1.91]}, "D3's_part_of_heaped_less_flat_which_can_jump_with_coordination_eV": 0.04}, "lone_adatom": {"binding_against_the_free_atom_eV": {"r²SCAN+rVV10": 3.1, "PBEsol": 3.4, "rev-vdW-DF2": 3.05, "HSE06+D3(BJ)": 2.78}, "in_r²SCAN+rVV10": {"each_atom's_nearest_in_the_slab_ang": ["O 2.10, O 2.28"], "heights_over_the_clean_slab's_highest_atom_but_H_ang": [0.53], "largest_move_of_a_slab_atom_but_H_ang": 0.4, "bader_charge_e": -0.06, "atoms'_Hirshfeld_moments_muB": [0.0], "moment_of_the_cell_muB": 0.0, "highest_filled_and_lowest_empty_level_on_the_mesh_from_the_vacuum_eV": [-5.49, -2.78]}}, "free_atom's_unpaired_electrons": {"r²SCAN+rVV10": 2.0, "PBEsol": 2.0, "rev-vdW-DF2": 2.0, "HSE06+D3(BJ)": 2.0}, "bulk_metal_cohesive_energy_eV": {"r²SCAN+rVV10": 6.11, "PBEsol": 6.41, "rev-vdW-DF2": 5.9}, "clean_slab_in_r²SCAN+rVV10": {"band_edges_from_the_vacuum_on_a_2x2_mesh_through_Gamma_eV": [-6.84, -2.35]}, "other_runs": "Those of the lone adatom, the clean slab and the other references are in this pair's record of two atoms, and each smaller cluster's in its own.", "notes_on_the_results": {"doubts": ["With 1 Pt a reacted structure lies lower in r²SCAN+rVV10, so the intact ones that the energies use are only metastable.", "The program questioned the state or energy of the free atom in PBEsol (fractionally_occupied_shell) and the free atom in rev-vdW-DF2 (fractionally_occupied_shell)."]}, "run_times": ["relaxations with a learned potential, and not DFT, 5 runs (112 atoms): 2 to 25 s each on one shared H100.", "search for a cluster's structures on the learned potential PET-MAD-S v1.6.0 (112 atoms): 607 s on 8 vCPUs (Intel Xeon).", "search for a cluster's structures on the learned potential PET-OMat-S v1.0.0 (112 atoms): 511 s on 8 vCPUs (Intel Xeon).", "r²SCAN+rVV10 points of a first look at a cluster, in the DFT code, 12 runs (112 atoms): 145 to 1,386 s each on 8 vCPUs (AMD EPYC, Intel Xeon).", "r²SCAN+rVV10 points of a first look at a cluster (first steps chosen on PET-OMat-S v1.0.0, corrected to them), in the DFT code, 6 runs (112 atoms): 174 to 2,371 s each on 8 vCPUs (AMD EPYC, Intel Xeon).", "r²SCAN+rVV10 points of a first look at a cluster (first steps chosen on PET-MAD-S v1.6.0, corrected to them), in the DFT code, 5 runs (112 atoms): 194 to 740 s each on 8 vCPUs (AMD EPYC, Intel Xeon).", "r²SCAN+rVV10 points that relax a cluster (first steps chosen on PET-MAD-S v1.6.0, corrected to them), in the DFT code, 3 runs (112 atoms): 57 to 901 s each on 8 vCPUs (AMD EPYC, Intel Xeon).", "r²SCAN+rVV10 points that relax a cluster, in the DFT code, 2 runs (112 atoms): 151 to 156 s each on 8 vCPUs (AMD EPYC).", "r²SCAN+rVV10 points that relax a cluster (first steps chosen on PET-OMat-S v1.0.0, corrected to them), in the DFT code (112 atoms): 506 s on 8 vCPUs (AMD EPYC).", "r²SCAN+rVV10 points that relax a cluster, with the search for lower states (first steps chosen on PET-MAD-S v1.6.0, corrected to them), in the DFT code, 2 runs (112 atoms): 1,952 to 1,960 s each on 16 vCPUs (AMD EPYC 9755, Intel Xeon).", "r²SCAN+rVV10 points that relax a cluster, with the search for lower states, in the DFT code (112 atoms): 2,605 s on 16 vCPUs (Intel Xeon).", "PBEsol points that relax a cluster, with the search for lower states (first steps chosen on PET-MAD-S v1.6.0, corrected to them), in the DFT code, 2 runs (112 atoms): 752 to 2,498 s each on 16 vCPUs (AMD EPYC 9755, Intel Xeon).", "rev-vdW-DF2 points that relax a cluster, with the search for lower states (first steps chosen on PET-MAD-S v1.6.0, corrected to them), in the DFT code, 2 runs (112 atoms): 1,557 to 1,987 s each on 16 vCPUs (AMD EPYC 9755, Intel Xeon).", "HSE06+D3(BJ) single point of a cluster on its slab, with the search for lower states, in the DFT code (112 atoms): 6,157 s on 32 vCPUs (AMD EPYC).", "r²SCAN+rVV10 single points of a cluster lifted off its slab, with the search for lower states, in the DFT code, 2 runs (4 atoms): 522 to 955 s each on 8 vCPUs (AMD EPYC 9755, Intel Xeon).", "HSE06+D3(BJ) single point, with no result as it ran out of memory: 3,162 s on 32 vCPUs (Intel Xeon).", "HSE06+D3(BJ) single point of a cluster on its slab, with the search for lower states, in the DFT code (112 atoms): 2,730 s on 60 vCPUs (AMD EPYC)."]}